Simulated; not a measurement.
{"material": "Cmc2₁ Sr₂Nb₂O₇(010) on I4mm Pb₂ZrTiO₆(110) [perovskite (100)]", "family": "junctions of semiconductors and insulators", "design": {"substrate": "Pb2ZrTiO6", "film": "Sr2Nb2O7", "fit": 1}, "method": "One abrupt interface between two stoichiometric slabs in vacuum, at 0 K, with the film strained to the substrate. Indices are on the axes of each space group's standard setting. Each crystal was relaxed beforehand in r²SCAN+rVV10 in VASP. The learned potential PET-MAD ranked its faces and endings, and with D3 chose the arrangement, and but for magnetic metals and some other magnets set the film's thinning and inner displacements and each slab's far face, which DFT holds as they are. r²SCAN+rVV10 in our DFT code (PAW, 480 eV, dipole correction) relaxed up to 6 Å on each side of the interface, and the same atoms of each slab alone, for up to three pairs of endings. The values are those of the pair with the highest work of separation less the cost of its two cuts, which is the potential's less what the bare slabs gain in DFT. Band edges are those of the unstrained bulk crystals in HSE06, plus any spin–orbit shift, lined up by the atoms' potentials in each slab's middle, and followed to the interface along any field there. The spin–orbit shifts of Pb₂ZrTiO₆ are HSE06's own, on that build. They're how far the whole zone's edges move, against the mean potential, when the coupling is turned on. The spin–orbit shifts of Sr₂Nb₂O₇ are from r²SCAN in VASP. For Sr₂Nb₂O₇, VASP's first run ended with a residual of over 0.02 in its density, so the shifts are a second's, which left the kinetic energy's density unmixed.", "check_against_measurements": {"summary": "The valence offsets were compared with published measurements on 103 pairs, whatever face was measured, and the conduction offsets on 40, many of them derived from measured gaps. They were 0.91 and 0.93 eV off (root mean square). Half of the valence offsets were within 0.38 eV, but 19 missed by over 1 eV, and the worst by 3.9 eV. Sorted afterwards, those with a face that is said to be made neutral by a partly filled plane, or with a warning of a field, did no better than predicting no change, and those with a gap of over 6 eV were about 1.2 eV off. The work and the dipole are unchecked. About a fifth of the library was added after this comparison: most of its magnets, ordered alloys and semimetals, every crystal of over 24 atoms, and those with Pr, Nd or a noble gas.", "properties": {"valence offset": {"bar": "missed, with a mean error in a change of 0.92 eV, against a bar of 0.35 and 1.76 for predicting no change", "least_change_taken_as_resolved": "0.95 eV"}, "conduction offset": {"bar": "missed, with a mean error in a change of 0.70 eV, against a bar of 0.35 and 1.42 for predicting no change", "least_change_taken_as_resolved": "0.95 eV"}}}, "known_limit": "Our DFT code often warns that a k-mesh, which is shifted off Γ, lacks the crystal's symmetry. For 107 bulk crystals with that warning, the HSE06 gaps were within 0.1 eV of VASP's. Its effect on the slabs is untested.", "warnings": ["Pb₂ZrTiO₆ is a small ordered cell, which stands for a crystal whose mixed atoms are usually disordered. Its gap and band edges may differ from a random one's by a few tenths of an eV.", "Nothing tests how far the two crystals would react in time, or whether this interface could be grown. Other faces, endings or oxygen contents can give very different values."], "caution": "Some of these results are doubtful; see the notes after them.", "substrate": {"formula": "Pb2ZrTiO6", "space_group": "I4mm", "lattice_lengths_A": [5.683, 5.683, 8.287], "face": "(110)", "cells_in_the_ending": 1, "outer_planes_before_relaxing": "ZrTiO₄, Pb₂O₂ at 2.0 Å", "on_the_relaxed_bare_face": "each element's outermost atom lies at a depth of 0.0 Å for O, 0.2 Å for Zr, 0.3 Å for Ti and 1.6 Å for Pb", "hse06_gap_eV": 3.11, "r2scan_rvv10_gap_without_spin_orbit_coupling_eV": 2.58, "spin_orbit_coupling_included": true, "bare_ionisation_energy_eV": 6.0, "bare_electron_affinity_eV": 2.89}, "film": {"formula": "Sr2Nb2O7", "space_group": "Cmc2_1", "lattice_lengths_A": [3.961, 26.652, 5.713], "face": "(010)", "cells_in_the_ending": 1, "outer_planes_before_relaxing": "SrO, O at 0.4 Å, Nb at 1.4 Å, O at 1.7 Å", "on_the_relaxed_bare_face": "each element's outermost atom lies at a depth of 0.0 Å for O, 0.7 Å for Sr and 1.3 Å for Nb", "note": "The lattice lengths are the unstrained crystal's, and the bare levels the strained film's.", "hse06_gap_eV": 4.16, "r2scan_rvv10_gap_without_spin_orbit_coupling_eV": 3.18, "spin_orbit_coupling_included": true, "bare_ionisation_energy_eV": 7.7, "bare_electron_affinity_eV": 3.54}, "fit": "3 cells of Sr₂Nb₂O₇(010) on 2 of Pb₂ZrTiO₆(110), with [001] along [1-11], in 66.6 Å² and 232 atoms; the film is strained by +1.5% and −3.4% in the plane and +1.2% along its normal", "values": {"valence_offset_eV": -1.9, "conduction_offset_eV": -0.85, "work_of_separation_J_per_m2": 1.16, "shortest_distance_across_A": 2.18, "interface_dipole_eV": -0.19, "alignment": "staggered (type II), with the lower conduction edge in Sr₂Nb₂O₇ and the higher valence edge in Pb₂ZrTiO₆"}, "standard_errors": {}, "definitions": {"valence_offset_eV": "The film's valence edge less the substrate's.", "conduction_offset_eV": "The film's conduction edge less the substrate's.", "work_of_separation_J_per_m2": "The energy to part the interface into two relaxed slabs, with the film still strained.", "shortest_distance_across_A": "The shortest distance between an atom of the substrate and one of the film.", "interface_dipole_eV": "How far joining raises the film's levels against the substrate's, from where a common vacuum level puts them."}, "search": ["the learned potential PET-MAD, with D3's dispersion, relaxed 32 placings of 2 pairs of endings, and has a work of separation of 1.20 J/m² for this one", "Pb₂ZrTiO₆ ends, before relaxing and in one cell of its face, in ZrTiO₄, Pb₂O₂ at 2.0 Å", "Sr₂Nb₂O₇ ends, before relaxing and in one cell of its face, in SrO, O at 0.4 Å, Nb at 1.4 Å, O at 1.7 Å", "Pb₂ZrTiO₆'s indices are on its ordered cell's axes, and its (110) is the (100) face of its parent perovskite"], "other_endings": ["in the same DFT with Pb₂ZrTiO₆ ending in Pb₂O₂, ZrTiO₄ at 2.1 Å, which ranks 0.62 J/m² behind: valence offset −1.56 eV, conduction offset −0.51 eV, dipole +0.54 eV and work of separation 0.56 J/m², with a bare ionisation energy of 5.60 eV for Pb₂ZrTiO₆ and Sr–O nearest across (its joined cell's furthest atom, of Sr, moved 0.88 Å)"], "bonding": "shortest distance across 2.18 Å (O–Ti, the film's atom first); contacts within 1.17 times their covalent radii and 0.7 Å of both atoms' shortest: O–Ti 1.5 per nm² at 2.18 Å, O–Zr 3.0 per nm² at 2.22–2.23 Å, Sr–O 6.0 per nm² at 2.47–2.70 Å, Sr–Ti 1.5 per nm² at 3.12 Å", "structure": {"cell_A": [[5.772, 0.0, 0.0], [-0.354, 11.539, 0.0], [0.0, 0.0, 60.48]], "symbols": "O Pb Pb O Zr Ti O O O O O Pb Pb O Zr Ti O O O O O Pb Pb O Zr Ti O O O O O Pb Pb O Zr Ti O O O O O Pb Pb O Zr Ti O O O O O Pb Pb O Zr Ti O O O O O Pb Pb O Zr Ti O O O O O Pb Pb O Zr Ti O O O O O Pb Pb O Zr Ti O O O O O Pb Pb O Zr Ti O O O O O Sr O Nb O O O Nb Sr O O O O Sr Nb O O O Nb O Sr O O Sr O Nb O O O Nb Sr O O O O Sr Nb O O O Nb O Sr O O Sr O Nb O O O Nb Sr O O O O Sr Nb O O O Nb O Sr O O Sr O Nb O O O Nb Sr O O O O Sr Nb O O O Nb O Sr O O Sr O Nb O O O Nb Sr O O O O Sr Nb O O O Nb O Sr O O Sr O Nb O O O Nb Sr O O O O Sr Nb O O O Nb O Sr O", "substrate_atoms": 100, "positions_from_the_learned_potential_A": [[4.8, 1.56, 7.61], [4.1, 3.86, 7.71], [1.29, 1.42, 7.64], [1.71, 3.7, 7.74], [4.5, 1.13, 9.6], [1.47, 4.09, 9.56], [3.43, 2.86, 9.66], [-0.03, 5.16, 9.5], [2.82, 5.53, 9.53], [0.63, 2.26, 9.71], [1.75, 3.92, 11.57], [1.43, 1.33, 11.72], [4.19, 4.09, 11.67], [4.72, 1.11, 11.69], [1.51, 4.14, 13.65], [4.49, 1.24, 13.65], [0.11, 5.5, 13.65], [3.18, 2.52, 13.65], [0.28, 2.45, 13.65], [3.16, 5.42, 13.65], [4.69, 1.05, 15.6], [4.25, 4.28, 15.66], [1.45, 1.39, 15.66], [1.72, 3.93, 15.72], [4.48, 1.25, 17.67], [1.52, 4.12, 17.67], [3.08, 2.61, 17.67], [0.2, 5.4, 17.67], [3.07, 5.33, 17.67], [0.36, 2.53, 17.67], [1.72, 3.93, 19.62], [1.45, 1.39, 19.68], [4.25, 4.28, 19.68], [4.69, 1.05, 19.74], [1.51, 4.16, 21.61], [4.42, 1.19, 21.7], [0.05, 5.46, 21.72], [3.16, 2.49, 21.62], [0.26, 2.46, 21.71], [3.16, 5.41, 21.61], [4.58, 1.1, 23.67], [4.39, 4.33, 23.47], [1.33, 1.2, 23.51], [1.83, 3.93, 23.62], [4.46, 1.38, 25.69], [1.56, 4.01, 25.35], [2.98, 2.7, 25.81], [0.31, 5.43, 25.47], [3.03, 5.32, 25.73], [0.24, 2.71, 25.52], [4.62, 7.33, 7.61], [3.92, 9.63, 7.71], [1.12, 7.19, 7.64], [1.54, 9.47, 7.74], [4.32, 6.9, 9.6], [1.3, 9.86, 9.56], [3.26, 8.63, 9.66], [-0.21, 10.93, 9.5], [2.64, 11.3, 9.53], [0.45, 8.03, 9.71], [1.57, 9.69, 11.57], [1.26, 7.1, 11.72], [4.01, 9.86, 11.67], [4.54, 6.88, 11.69], [1.33, 9.91, 13.65], [4.32, 7.01, 13.65], [-0.07, 11.27, 13.65], [3.0, 8.28, 13.65], [0.1, 8.22, 13.65], [2.98, 11.19, 13.65], [4.51, 6.82, 15.6], [4.07, 10.05, 15.66], [1.27, 7.16, 15.66], [1.54, 9.7, 15.72], [4.31, 7.02, 17.67], [1.34, 9.89, 17.67], [2.9, 8.38, 17.67], [0.03, 11.17, 17.67], [2.9, 11.1, 17.67], [0.18, 8.3, 17.67], [1.54, 9.7, 19.62], [1.27, 7.16, 19.68], [4.07, 10.05, 19.68], [4.51, 6.82, 19.74], [1.37, 9.84, 21.75], [4.34, 7.08, 21.72], [0.03, 11.3, 21.76], [2.99, 8.3, 21.68], [0.07, 8.25, 21.64], [2.97, 11.2, 21.61], [4.38, 6.83, 23.67], [4.07, 9.84, 24.3], [1.61, 7.18, 24.16], [1.57, 9.84, 23.9], [4.52, 6.78, 25.76], [1.23, 10.06, 25.79], [3.01, 8.22, 25.84], [-0.07, 11.26, 25.72], [2.8, 11.21, 25.98], [0.17, 8.39, 25.74], [1.6, 7.85, 52.87], [0.28, 5.91, 52.18], [4.46, 7.83, 52.48], [2.9, 7.85, 51.59], [2.68, 5.92, 51.16], [0.8, 7.86, 50.18], [3.72, 7.86, 49.63], [5.46, 7.85, 48.72], [2.65, 5.91, 48.5], [5.32, 5.93, 48.42], [1.1, 7.86, 47.36], [3.99, 7.87, 46.9], [2.45, 5.93, 45.83], [5.55, 5.92, 45.78], [2.6, 7.83, 45.52], [0.83, 7.87, 44.62], [3.74, 7.86, 44.1], [5.47, 5.94, 43.1], [-0.09, 7.86, 42.76], [1.42, 7.85, 41.76], [3.07, 5.92, 41.55], [4.61, 4.02, 41.32], [1.67, 5.94, 39.46], [0.13, 7.83, 39.23], [4.37, 5.92, 39.02], [2.86, 5.93, 38.02], [2.52, 7.86, 37.68], [0.91, 5.95, 36.68], [3.78, 5.95, 36.16], [5.55, 5.91, 35.26], [2.72, 3.99, 35.0], [5.27, 7.85, 34.94], [1.16, 5.94, 33.88], [4.04, 5.95, 33.42], [2.61, 4.02, 32.26], [5.49, 7.85, 32.27], [2.68, 5.97, 32.03], [0.87, 5.86, 31.16], [3.83, 6.23, 30.64], [5.31, 3.99, 29.56], [0.04, 5.9, 29.29], [1.57, 5.62, 28.41], [2.65, 7.85, 28.37], [4.57, 6.25, 27.88], [1.72, 4.0, 52.87], [0.4, 2.06, 52.18], [4.58, 3.99, 52.48], [3.02, 4.0, 51.59], [2.8, 2.08, 51.16], [0.92, 4.02, 50.18], [3.83, 4.01, 49.63], [5.58, 4.0, 48.72], [2.77, 2.06, 48.5], [5.44, 2.09, 48.42], [1.22, 4.02, 47.36], [4.1, 4.02, 46.9], [2.56, 2.08, 45.83], [5.66, 2.07, 45.78], [2.72, 3.98, 45.52], [0.95, 4.02, 44.62], [3.86, 4.02, 44.1], [5.59, 2.09, 43.1], [0.03, 4.01, 42.76], [1.54, 4.0, 41.76], [3.19, 2.07, 41.55], [4.73, 0.17, 41.32], [1.79, 2.09, 39.46], [0.25, 3.99, 39.23], [4.49, 2.07, 39.02], [2.98, 2.08, 38.02], [2.64, 4.01, 37.68], [1.03, 2.1, 36.68], [3.9, 2.1, 36.16], [5.67, 2.06, 35.26], [2.84, 0.15, 35.0], [5.39, 4.0, 34.94], [1.28, 2.09, 33.88], [4.16, 2.1, 33.42], [2.57, 0.16, 32.39], [5.62, 3.99, 32.36], [2.78, 2.07, 32.05], [0.98, 2.13, 31.17], [3.91, 1.86, 30.63], [0.11, 0.15, 29.61], [0.16, 2.1, 29.28], [1.74, 2.24, 28.47], [3.4, 3.99, 27.89], [4.7, 1.81, 27.84], [1.84, 0.16, 52.87], [0.16, 9.75, 52.18], [4.7, 0.14, 52.48], [3.14, 0.16, 51.59], [2.57, 9.77, 51.16], [1.04, 0.17, 50.18], [3.95, 0.16, 49.63], [5.7, 0.16, 48.72], [2.54, 9.76, 48.5], [5.21, 9.78, 48.42], [1.34, 0.17, 47.36], [4.22, 0.18, 46.9], [2.33, 9.77, 45.83], [5.43, 9.77, 45.78], [2.84, 0.14, 45.52], [1.07, 0.18, 44.62], [3.98, 0.17, 44.1], [5.36, 9.78, 43.1], [0.15, 0.16, 42.76], [1.66, 0.16, 41.76], [2.95, 9.76, 41.55], [4.49, 7.86, 41.32], [1.55, 9.78, 39.46], [0.37, 0.14, 39.23], [4.26, 9.77, 39.02], [2.74, 9.77, 38.02], [2.76, 0.16, 37.68], [0.79, 9.79, 36.68], [3.66, 9.79, 36.16], [5.43, 9.76, 35.26], [2.6, 7.84, 35.0], [5.51, 0.16, 34.94], [1.05, 9.79, 33.88], [3.93, 9.79, 33.42], [2.31, 7.86, 32.39], [5.71, 0.14, 32.28], [2.52, 9.78, 32.08], [0.81, 9.81, 31.1], [3.72, 9.78, 30.68], [0.21, 7.86, 29.54], [-0.13, 9.77, 29.19], [1.26, 9.89, 27.94], [3.16, 0.12, 28.7], [4.21, 9.68, 28.12]], "relaxed_positions_A": [[4.8, 1.56, 7.61], [4.1, 3.86, 7.71], [1.29, 1.42, 7.64], [1.71, 3.7, 7.74], [4.5, 1.13, 9.6], [1.47, 4.09, 9.56], [3.43, 2.86, 9.66], [-0.03, 5.16, 9.5], [2.82, 5.53, 9.53], [0.63, 2.26, 9.71], [1.75, 3.92, 11.57], [1.43, 1.33, 11.72], [4.19, 4.09, 11.67], [4.72, 1.11, 11.69], [1.51, 4.14, 13.65], [4.49, 1.24, 13.65], [0.11, 5.5, 13.65], [3.18, 2.52, 13.65], [0.28, 2.45, 13.65], [3.16, 5.42, 13.65], [4.69, 1.05, 15.6], [4.25, 4.28, 15.66], [1.45, 1.39, 15.66], [1.72, 3.93, 15.72], [4.48, 1.25, 17.67], [1.52, 4.12, 17.67], [3.08, 2.61, 17.67], [0.2, 5.4, 17.67], [3.07, 5.33, 17.67], [0.36, 2.53, 17.67], [1.72, 3.93, 19.62], [1.45, 1.39, 19.68], [4.25, 4.28, 19.68], [4.69, 1.05, 19.74], [1.5, 4.17, 21.61], [4.43, 1.18, 21.69], [0.05, 5.47, 21.73], [3.16, 2.5, 21.64], [0.25, 2.48, 21.73], [3.16, 5.42, 21.62], [4.57, 1.09, 23.68], [4.39, 4.3, 23.45], [1.34, 1.21, 23.5], [1.84, 3.94, 23.62], [4.46, 1.38, 25.68], [1.56, 4.01, 25.36], [2.99, 2.71, 25.82], [0.32, 5.44, 25.48], [3.03, 5.34, 25.75], [0.24, 2.71, 25.52], [4.62, 7.33, 7.61], [3.92, 9.63, 7.71], [1.12, 7.19, 7.64], [1.54, 9.47, 7.74], [4.32, 6.9, 9.6], [1.3, 9.86, 9.56], [3.26, 8.63, 9.66], [-0.21, 10.93, 9.5], [2.64, 11.3, 9.53], [0.45, 8.03, 9.71], [1.57, 9.69, 11.57], [1.26, 7.1, 11.72], [4.01, 9.86, 11.67], [4.54, 6.88, 11.69], [1.33, 9.91, 13.65], [4.32, 7.01, 13.65], [-0.07, 11.27, 13.65], [3.0, 8.28, 13.65], [0.1, 8.22, 13.65], [2.98, 11.19, 13.65], [4.51, 6.82, 15.6], [4.07, 10.05, 15.66], [1.27, 7.16, 15.66], [1.54, 9.7, 15.72], [4.31, 7.02, 17.67], [1.34, 9.89, 17.67], [2.9, 8.38, 17.67], [0.03, 11.17, 17.67], [2.9, 11.1, 17.67], [0.18, 8.3, 17.67], [1.54, 9.7, 19.62], [1.27, 7.16, 19.68], [4.07, 10.05, 19.68], [4.51, 6.82, 19.74], [1.36, 9.84, 21.74], [4.34, 7.08, 21.71], [0.02, 11.31, 21.77], [2.99, 8.3, 21.69], [0.06, 8.25, 21.65], [2.96, 11.21, 21.61], [4.37, 6.83, 23.68], [4.07, 9.86, 24.26], [1.62, 7.17, 24.14], [1.58, 9.85, 23.9], [4.53, 6.78, 25.73], [1.23, 10.06, 25.78], [3.01, 8.24, 25.83], [-0.08, 11.25, 25.71], [2.79, 11.22, 26.0], [0.18, 8.38, 25.74], [1.61, 7.84, 52.9], [0.29, 5.9, 52.2], [4.47, 7.82, 52.51], [2.91, 7.84, 51.61], [2.69, 5.92, 51.19], [0.81, 7.85, 50.21], [3.73, 7.85, 49.65], [5.47, 7.84, 48.75], [2.66, 5.9, 48.53], [5.33, 5.92, 48.44], [1.11, 7.85, 47.39], [4.0, 7.86, 46.93], [2.45, 5.92, 45.86], [5.55, 5.91, 45.81], [2.61, 7.82, 45.55], [0.84, 7.86, 44.65], [3.75, 7.86, 44.13], [5.48, 5.93, 43.13], [-0.08, 7.85, 42.79], [1.43, 7.84, 41.78], [3.08, 5.91, 41.58], [4.62, 4.01, 41.35], [1.68, 5.93, 39.49], [0.14, 7.83, 39.26], [4.38, 5.91, 39.05], [2.87, 5.92, 38.05], [2.53, 7.85, 37.71], [0.92, 5.94, 36.71], [3.79, 5.94, 36.18], [5.56, 5.9, 35.28], [2.73, 3.98, 35.03], [5.28, 7.84, 34.97], [1.17, 5.93, 33.91], [4.05, 5.94, 33.45], [2.63, 4.01, 32.3], [5.5, 7.84, 32.28], [2.68, 5.95, 32.06], [0.9, 5.85, 31.19], [3.86, 6.2, 30.67], [5.3, 3.98, 29.6], [0.01, 5.89, 29.31], [1.53, 5.59, 28.43], [2.59, 7.82, 28.27], [4.56, 6.25, 27.89], [1.73, 3.99, 52.9], [0.41, 2.05, 52.2], [4.59, 3.98, 52.51], [3.03, 3.99, 51.61], [2.81, 2.07, 51.19], [0.93, 4.01, 50.21], [3.84, 4.0, 49.65], [5.59, 4.0, 48.75], [2.78, 2.06, 48.53], [5.45, 2.08, 48.44], [1.23, 4.01, 47.39], [4.11, 4.02, 46.93], [2.57, 2.07, 45.86], [5.67, 2.06, 45.81], [2.73, 3.98, 45.55], [0.96, 4.01, 44.65], [3.87, 4.01, 44.13], [5.6, 2.08, 43.13], [0.04, 4.0, 42.79], [1.55, 3.99, 41.78], [3.2, 2.06, 41.58], [4.74, 0.16, 41.35], [1.8, 2.08, 39.49], [0.26, 3.98, 39.26], [4.5, 2.06, 39.05], [2.99, 2.07, 38.05], [2.65, 4.0, 37.71], [1.04, 2.09, 36.71], [3.91, 2.09, 36.18], [5.68, 2.06, 35.28], [2.85, 0.14, 35.03], [5.4, 4.0, 34.97], [1.29, 2.08, 33.91], [4.17, 2.09, 33.45], [2.57, 0.15, 32.43], [5.62, 3.98, 32.37], [2.79, 2.05, 32.07], [1.0, 2.12, 31.19], [3.93, 1.83, 30.66], [0.14, 0.14, 29.62], [0.14, 2.09, 29.3], [1.71, 2.26, 28.49], [3.39, 3.99, 27.89], [4.7, 1.8, 27.86], [1.85, 0.15, 52.9], [0.17, 9.74, 52.2], [4.71, 0.13, 52.51], [3.15, 0.15, 51.61], [2.58, 9.76, 51.19], [1.05, 0.16, 50.21], [3.96, 0.16, 49.65], [5.71, 0.15, 48.75], [2.54, 9.75, 48.53], [5.21, 9.77, 48.44], [1.35, 0.16, 47.39], [4.23, 0.17, 46.93], [2.34, 9.76, 45.86], [5.44, 9.76, 45.81], [2.85, 0.13, 45.55], [1.08, 0.17, 44.65], [3.99, 0.16, 44.13], [5.36, 9.77, 43.13], [0.16, 0.16, 42.79], [1.67, 0.15, 41.78], [2.96, 9.75, 41.58], [4.5, 7.85, 41.35], [1.56, 9.78, 39.49], [0.37, 0.13, 39.26], [4.26, 9.76, 39.05], [2.75, 9.76, 38.05], [2.77, 0.16, 37.71], [0.8, 9.78, 36.71], [3.67, 9.78, 36.18], [5.44, 9.75, 35.28], [2.61, 7.83, 35.03], [5.52, 0.15, 34.97], [1.05, 9.78, 33.91], [3.94, 9.78, 33.45], [2.33, 7.85, 32.41], [5.72, 0.12, 32.28], [2.53, 9.77, 32.1], [0.84, 9.79, 31.12], [3.77, 9.8, 30.74], [0.19, 7.85, 29.58], [-0.15, 9.75, 29.2], [1.23, 9.87, 27.95], [3.11, 0.12, 28.66], [4.18, 9.65, 28.16]], "largest_force_eV_per_A": 0.051}, "notes_on_the_results": {"warnings": ["The crystals have begun to react or mix, and the values include that. These atoms have lost at least half of their shortest bonds to their own crystal, and are bonded to the other: 1 O of Pb₂ZrTiO₆ (from Ti to Sr).", "The comparison with measurements had no search of the whole zone, and took every spin–orbit shift from r²SCAN, so it doesn't test how the edges of Pb₂ZrTiO₆ and Sr₂Nb₂O₇ are found here."]}, "run_times": ["structure search with the learned potential PET-MAD and D3 (232 atoms): 741 s on 16 vCPUs (AMD EPYC).", "r²SCAN+rVV10 potentials and edges of a bulk crystal in our DFT code, 2 runs (10 to 22 atoms): 7 to 8 s each on 16 vCPUs (AMD EPYC).", "HSE06 band edges of a bulk crystal in our DFT code (10 atoms): 39 s on 16 vCPUs (Intel Xeon).", "HSE06 band edges of a bulk crystal in our DFT code (22 atoms): 18 s on 60 vCPUs (AMD EPYC).", "r²SCAN+rVV10 relaxation of a slab in our DFT code, 5 runs (100 to 232 atoms): 121 to 1,512 s each on 16 vCPUs (Intel Xeon).", "r²SCAN+rVV10 single point of a slab in our DFT code, 5 runs (100 to 232 atoms): 55 to 442 s each on 16 vCPUs (Intel Xeon).", "HSE06 band edges of Pb₂ZrTiO₆, at listed points and over the zone, in our DFT code (10 atoms): 21 s on 16 vCPUs (AMD EPYC).", "HSE06 band edges of Pb₂ZrTiO₆ over the zone, without and with spin–orbit coupling, each started from r²SCAN, in our DFT code (10 atoms): 351 s on 16 vCPUs (Intel Xeon).", "HSE06 band edges of Sr₂Nb₂O₇, at listed points and over the zone, in our DFT code (22 atoms): 27 s on 16 vCPUs (AMD EPYC)."]}